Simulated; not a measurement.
{"formula": "Fr2RbH3", "space_group": "I4/mmm", "property": "Bader charges", "method": {"name": "r²SCAN+rVV10, with Bader's analysis of the density", "program": "our DFT code", "known_error": "In our tests on over 100 crystals, our DFT code's and VASP's mean charges of an element differed by 0.01 e in the median, and by about 0.3 e at most, in perchlorates, where our DFT code's match a calculation with all the electrons."}, "notes": ["A Bader charge is not an oxidation state: in a salt it's usually smaller, and in an alloy it also counts how the atoms share the space.", "Our own script averages the atoms' charges, and gives any maximum of the density on a bond between two like atoms of a non-metal or metalloid to those atoms.", "The values leave out spin–orbit coupling.", "The remaining notes are on the crystal's structure and ground state.", "Nearly all the compounds of Fr from which the hull is built are copies of like elements' compounds, so a missing competing phase is likelier than usual.", "The gap in r²SCAN+rVV10 is typically 20 to 30% too narrow, by our tests."], "structure": {"cell": {"a": 4.435, "c": 18.738}, "sites": [["Fr", "4e", 0, 0, 0.332], ["Rb", "2a", 0, 0, 0], ["H", "2b", 0, 0, 0.5], ["H", "4e", 0, 0, 0.1573]], "relaxed_in": "r²SCAN+rVV10", "starting_structure": "a guess, made by putting other elements into another crystal's structure, with its cell estimated from like compounds, by learned potentials and a fit to DFT's volumes"}, "values": {"mean_charges_e": {"Fr": 0.75, "Rb": 0.79, "H": -0.76}, "mean_basin_volumes_Å3": {"Fr": 45.6, "Rb": 33.2, "H": 19.9}}, "ground_state": {"method": "r²SCAN+rVV10", "program": "our DFT code", "energy_above_hull_meV_per_atom": 11, "magnetic_order": "none"}, "run_times": {"this_property": ["Our DFT code, r²SCAN+rVV10 single point with Bader charges (6 atoms, 243 k-points): 18 s on 4 vCPUs (Intel Xeon)."]}}